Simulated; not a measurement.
{"property": "local vibrational modes of a defect", "host": "diamond", "formula": "C", "defect": "N on a site of C paired with an interstitial H", "symbol": "N_C–H_i", "charge": "0", "space_group_of_the_host": "Fd-3m", "series": ["Local modes of an interstitial H paired with another defect, in diamond", "Local modes of N_C–H_i in diamond, by charge", "Local modes of N_C–H_i(0) across hosts"], "method": "Every value is calculated by DFT, and not measured, in the plane-wave PAW program VASP 6.6.1, and is in the meta-GGA r²SCAN unless it's under another method's name. The cell has 96 sites, on the lattice of r²SCAN in our DFT code, with one mean-value k-point, a cutoff of 500 eV and the PAW files C_GW_new, H_GW and N_GW_new. Each run began with a rough one in PBEsol. The form and spin that it starts from were the lowest at this charge in HSE06, in a search of many sites, shapes and spins in our DFT code, on an earlier build, in which this charge is stable for some Fermi levels. That leaves out states whose carrier spreads into the host's bands. Such a search misses a lower form in about 4% of cases. r²SCAN relaxed that start, and moved each light atom (H#1 and N#2) by ±0.02 Å along three axes. The other force constants began as the perfect supercell's in r²SCAN, with guessed springs for new bonds. Those that a local mode needs were then calculated, by further moves along it, until at least 95% of it lay along calculated moves. That analysis is by our own code. To compare methods, the screened hybrid HSE06 and the GGAs PBEsol and RPBE were each set to relax the defect in that cell, and to move it there along the highest of those modes, up to three (only the highest of a degenerate set), allowing for a small change in their shape. All keep that one lattice. Each method's own would change its values. A stretch's anharmonic levels solve Schrödinger's equation on r²SCAN's curve along that mode alone. That leaves out its coupling to bends, rotation and the neighbours' own motion, which matters most for H between two atoms or in a strong hydrogen bond. There is no dispersion term, spin–orbit coupling, temperature or zero-point expansion of the lattice.", "lab_check": "For modes of H, r²SCAN passed a check against 43 measured lines, mostly stretches, in Si, Ge, III–V and II–VI compounds and oxides. Taking the anharmonic fundamental where one is given, it was 3.3% off on average and 12% at worst, and its changes between defects in one host were 15% off, with the right sign in all 61 that were over 3%. Ten of those stretches have only a harmonic value, which was 5% too high on average. With the same anharmonic shifts, HSE06 was about 4% off (mostly too high), PBEsol 6% (mostly too low) and RPBE 3%. For modes of heavier atoms, r²SCAN passed a check against 45 measured lines in semiconductors, with none in an oxide. It found no mode for one. Its harmonic values of the rest were 2.0% off on average and 9% at worst, and its changes between defects in one host were 8% off, with the right sign in 269 of the 270 that were over 3%. HSE06 was about 2% off, and PBEsol and RPBE 3 to 4% too low. Over both H and heavier atoms, 45 isotope shifts were 4.6% off. Most of the measured lines were read in abstracts, reviews and tables, and no mode in a gap of the host's bands was among them.", "known_error": "In 95 defects in oxides, nitrides and other crystals with wide gaps, a cell of about twice this size changed local modes by 0.5% on average and 2.6% at most, but for one that relaxed otherwise. A 2×2×2 k-mesh changed those of about 120 defects by 0.2% on average and 3% at most. Harder PAW files at 950 eV changed 115 defects' modes by 0.5% on average and 7% at most. Moving every atom changed three defects' by at most 0.2%. A mode near a band's edge can count as local in one cell and not in another, and one can be missed if it's weakly localised, above all in a gap, or if it lies mostly on a displaced neighbour. Under 1,000 cm⁻¹ HSE06's values, which come from its forces, are now and then rough. ", "definitions": "A local mode here lies outside the perfect crystal's phonon bands (over 1% above their top, or in a gap and 2.5% clear of them), and has at least 30% of its kinetic energy on the light atoms and their neighbours. The defect's other atoms may have modes of their own, which are given apart, and only where they were calculated and lie over 2% above the bands. The point group is that of the atoms within about 3 Å of the defect, to 0.05 Å. Modes that it makes degenerate are given as one, at their mean, since the cell's shape and its k-points can split them, and can lower the point group too. Wavenumbers are harmonic unless they're called anharmonic, and are for each element's commonest isotope. Whether a mode shows in infrared absorption or Raman scattering isn't calculated. A light atom's force constants and own wavenumbers are with every other atom held, along its three principal axes, and aren't lines of a spectrum. Its quartiles are those of the wavenumbers among which its kinetic energy along that axis is shared once all atoms move. Inside the host's bands these are rough, since they rest mostly on the perfect crystal's force constants, and are no sharp lines. A small v is a vacancy.", "structure_in_r²SCAN": {"shape": "One H lies between the sites, with 1 C at 1.04 Å. One N lies 0.46 Å from a 4-fold site of C, with 1 H at 1.30 Å and 3 C at 1.45 to 1.46 Å. Those two atoms are 1.30 Å apart.", "point_group": "C3v", "atoms_Å": {"H#1": "0.000 0.000 0.000", "N#2": "0.744 0.759 0.743", "C#3": "-0.598 -0.596 -0.602", "C#4": "-0.339 1.438 1.424", "C#5": "1.425 1.433 -0.349", "C#6": "1.425 -0.336 1.421", "C#7": "-1.355 0.443 -1.354", "C#8": "0.430 -1.351 -1.360", "C#9": "-1.357 -1.347 0.434"}, "largest_force_left_eV/Å": 0.007}, "electrons_in_r²SCAN": {"net_spin_μB": 0, "least_gap_within_one_spin_at_the_k_point_eV": 4.23, "energies_of_other_net_spins_above_it_unrelaxed_eV": {"2 μB": 4.3}}, "top_of_the_host's_phonon_bands_in_r²SCAN": "1349 cm⁻¹, from the force constants of a perfect cell of 216 sites.", "local_modes": [{"r²SCAN_wavenumber_cm⁻¹": 3359, "degeneracy": 1, "lies": "149% above the host's phonon bands", "motion": "It mainly stretches C#3–H#1.", "shares_of_its_kinetic_energy": {"H#1": 0.94, "C#3": 0.06}, "moves_for_a_longest_of_1": {"H#1": "0.58 0.57 0.58", "C#3": "-0.04 -0.04 -0.04"}, "changes_of_bonds_with_those_moves": {"H#1–C#3": 1.07, "H#1–N#2": -1.0}, "direction_of_H#1's_move": "0° from a ⟨111⟩ direction", "isotopes_in_r²SCAN": [{"change": "D in place of H at H#1", "wavenumber_cm⁻¹": 2450, "shift_cm⁻¹": -908.9, "ratio_of_H's_to_D's": 1.371}, {"change": "¹³C in place of ¹²C at C#3", "wavenumber_cm⁻¹": 3352, "shift_cm⁻¹": -7.1}], "anharmonic_in_r²SCAN": {"fundamental_cm⁻¹": 3257, "change_from_the_harmonic_%": -3.0, "first_overtone_cm⁻¹": 6463, "fundamental_with_D_cm⁻¹": 2391, "ratio_of_H's_to_D's": 1.362, "change_in_C#3–H#1_in_Å_and_energy_in_eV": ["-0.264 2.530", "-0.132 0.455", "0.000 0.000", "0.132 0.259", "0.264 0.854", "0.396 1.798"]}, "by_method_cm⁻¹": {"r²SCAN": 3359, "HSE06": 3402, "PBEsol": 3263, "RPBE": 3325}, "methods'_range_as_%_of_their_mean": 4.2}, {"r²SCAN_wavenumber_cm⁻¹": 1455, "degeneracy": 2, "split_in_this_cell_into_cm⁻¹": [1457, 1453], "lies": "8% above the host's phonon bands", "motion": "H#1 moves across its bonds to C#3 and N#2: a bend, or wag.", "shares_of_its_kinetic_energy": {"H#1": 0.69, "C#8": 0.06, "C#7": 0.06, "C#9": 0.06, "C#3": 0.04}, "isotopes_in_r²SCAN": [{"change": "D in place of H at H#1", "no_value": "It then mixes with other modes, or no longer counts as local."}], "by_method_cm⁻¹": {"r²SCAN": 1457, "HSE06": 1454, "PBEsol": 1391, "RPBE": 1416}, "methods'_range_as_%_of_their_mean": 4.6}], "light_atoms_in_r²SCAN": [{"atom": "H#1", "neighbours_Å": {"C#3": 1.037, "N#2": 1.296}, "angle_between_them_°": 179, "principal_axes": [{"axis": "-0.58 -0.57 -0.58", "force_constant_eV/Å²": 39.6, "own_wavenumber_cm⁻¹": 3269, "quartiles_cm⁻¹": [3360, 3360, 3360]}, {"axis": "-0.60 -0.18 0.78", "force_constant_eV/Å²": 6.7, "own_wavenumber_cm⁻¹": 1345, "quartiles_cm⁻¹": [1230, 1460, 1460]}, {"axis": "0.55 -0.80 0.24", "force_constant_eV/Å²": 6.67, "own_wavenumber_cm⁻¹": 1341, "quartiles_cm⁻¹": [1230, 1450, 1450]}], "harmonic_zero_point_energy_saved_by_D_meV": 106}, {"atom": "N#2", "neighbours_Å": {"H#1": 1.296, "C#4": 1.448, "C#5": 1.454, "C#6": 1.457}, "principal_axes": [{"axis": "0.80 -0.35 -0.48", "force_constant_eV/Å²": 51.6, "own_wavenumber_cm⁻¹": 1001, "quartiles_cm⁻¹": [680, 1080, 1260]}, {"axis": "0.06 -0.75 0.66", "force_constant_eV/Å²": 49.6, "own_wavenumber_cm⁻¹": 982, "quartiles_cm⁻¹": [670, 970, 1210]}, {"axis": "0.59 0.56 0.58", "force_constant_eV/Å²": 36.3, "own_wavenumber_cm⁻¹": 840, "quartiles_cm⁻¹": [560, 720, 1020]}]}], "bonds_by_method_Å": {"H#1–C#3": {"r²SCAN": 1.037, "HSE06": 1.036, "PBEsol": 1.053, "RPBE": 1.043}, "N#2–H#1": {"r²SCAN": 1.296, "HSE06": 1.304, "PBEsol": 1.29, "RPBE": 1.294}}, "host_crystal": {"primitive_cell_Å": ["0.0000 1.7799 -1.7799", "-1.7799 -1.7799 0.0000", "0.0000 1.7799 1.7799"], "supercell_matrices": {"96 sites": [[2, 4, 4], [0, 4, 1], [-2, 0, 3]]}}, "run_times": ["r²SCAN relaxation, force constants and local modes, in VASP, in the small cell (97 atoms): 2,344 s on 16 vCPUs (AMD EPYC).", "HSE06 relaxation and displacements, in VASP, in the small cell (97 atoms): 1,215 s on 16 vCPUs (AMD EPYC).", "PBEsol relaxation and displacements, in VASP, in the small cell (97 atoms): 184 s on 16 vCPUs (AMD EPYC).", "RPBE relaxation and displacements, in VASP, in the small cell (97 atoms): 282 s on 16 vCPUs (AMD EPYC).", "r²SCAN single point at another spin, in VASP, in the small cell (97 atoms): 168 s on 16 vCPUs (AMD EPYC)."]}